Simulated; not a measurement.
{"reaction": "Si(CH3)3(N(CH3)2) + SiH2Cl2 → SiCl(CH3)2(N(CH3)2) + SiH2ClCH3", "what": "Exchange of ligands in the gas: CH3 on Si changes places with Cl on the Si of SiH2Cl2.", "about": "One reaction of two uncharged molecules in the gas. The first is a precursor for atomic layer or chemical vapour deposition, a fragment of one or the product of its earlier exchanges, and the other a co-reactant, etchant, by-product or radical that it may meet. Such reactions run where doses overlap, and are only analogues of those on a surface. The reaction was listed by rule, so the same pair may react faster in another way, and its molecules may never have been made. Each is taken as a monomer, though some, such as BH3 and many of Al's, dimerise. Formulas show which atoms are joined, and no multiple bonds.", "method": {"program": "PySCF 2.15.1, in Gaussian basis sets with density fitting. Elements beyond Kr have scalar-relativistic core potentials, and lighter ones no relativity.", "search": "The learned potential OrbMol-v2 searched each molecule's shapes, conformers and spins. It sought the path from random guesses with the bonds half made, and by drawing the free molecules together, and followed each saddle down on both sides. Isomers of one complex are taken to interconvert freely.", "structures": "The lowest few forms of each molecule and the lowest path's saddles were relaxed in ωB97X-D3(BJ), in def2-TZVP with def2-SVP on C and H. So were that path's intermediates, and the reactants' complex and the deepest one where the potential binds them by over 34 kJ/mol, in one whole spin. That functional also gave the harmonic vibrations (by finite differences), the dipoles, the Mayer bond orders and the Hirshfeld charges, whose free atoms are spherical, spin-restricted Hartree–Fock ones.", "energies": "Single points on those structures in def2-TZVPD, with no counterpoise correction. ωB97M-V is the main method, and each molecule has the spin that is lowest in it. Open shells are unrestricted, and so is a singlet saddle, pair's complex or molecule with a partly filled d shell, where ωB97X-D3(BJ) finds that lower. Those states were tested for stability only in that functional, from which the others start. The d⁰ molecules of Cr, Ru and Os were tested too, unless a doubt says otherwise, but are taken as open shells only where all four functionals prefer that by 8 kJ/mol or more, since exact exchange favours it. Other singlet molecules are restricted and untested. r²SCAN has no exact exchange, and usually puts barriers too low. Spin–orbit coupling is left out, but for the levels of free O, OH and halogen atoms, which are from separate first-order PBE0 runs in our DFT code.", "CCSD(T)": "On restricted Hartree–Fock orbitals with a frozen core, in def2-TZVPP, plus MP2's change on going to def2-QZVPP. It isn't extrapolated to a complete basis. Transition metals' outer s and p shells, and the d shells of Ga to Br and In to I, are correlated in these valence bases with no counterpoise correction, which overbinds their saddles and complexes (by up to 26 kJ/mol, or 39%, in a few tests in MP2).", "thermal_terms": "Ideal gases at 1 bar, of rigid rotors with unscaled harmonic vibrations, each in one conformer. The entropy of modes under about 100 cm⁻¹ is damped by Grimme's formula. All the methods share these terms.", "rates": "Transition-state theory from the free reactants over each saddle, with Eckart's tunnelling. That is in series with their meeting, as hard spheres 5 Å across, and with the products' parting, by detailed balance with such a meeting (or for a single product, with its falling apart at kT/h). They're forward rates, in the limit of high pressure, with any complex in a steady state. An error of 10 kJ/mol changes one eightfold at 300 °C. The shared entropies' error can be tenfold too, and isn't in the spread."}, "known_errors": ["Against measurements on small molecules, ωB97M-V missed three of our five marks. Its reaction enthalpies are off by 7 kJ/mol on average (8%) in 27 cases with no transition metal, which passed, and by 20 (24%) in 14 with one, which missed. Its 16 rates of abstraction are off threefold on average, which passed. Its 12 other rates are off twentyfold, and their changes between like cases by 106%, which missed. The worst are its only two of transition metals: Ti(NMe2)4 with NH3 is ten million times too slow, for no known reason, and Fe(CO)4 with H2, which changes spin, 20,000 times too fast. Its 20 activation energies are off by 7 kJ/mol (42%), which missed. In that order CCSD(T), which lacks that Ti case, is off by 6%, 16%, elevenfold, eightfold and 21%. Four more cases have no calculated rate. Nearly all the rates are of silanes and germanes, and none is of Mo, W, Ru, Rh or Ir, nor of an exchange between centres, a silylation, an addition to an oxo or a transfer of O.", "In 47 random cases with a rate, most of them small, a separate search from other random starts gave one over ten times higher in 1 (2%), by 300,000 times, and over ten times lower in 2.", "DFT refines only the potential's lowest saddle for a stage, unless that fails. "], "molecules": {"Si(CH3)3(N(CH3)2)": {"spin": "singlet", "reacting_bonds": ["Si–C 1.87 Å, order 1.13"], "charges_e": ["Si +0.41"], "dipole_D": 0.31, "symmetry_number": 1}, "SiH2Cl2": {"spin": "singlet", "reacting_bonds": ["Si–Cl 2.04 Å, order 1.18"], "charges_e": ["Si +0.35"], "dipole_D": 1.23, "symmetry_number": 2}, "SiCl(CH3)2(N(CH3)2)": {"spin": "singlet", "reacting_bonds": ["Si–Cl 2.09 Å, order 1.10"], "charges_e": ["Si +0.40"], "dipole_D": 2.15, "symmetry_number": 1}, "SiH2ClCH3": {"spin": "singlet", "reacting_bonds": ["Si–C 1.86 Å, order 1.13"], "charges_e": ["Si +0.35"], "dipole_D": 1.95, "symmetry_number": 1}}, "reaction_enthalpy_at_298_K_kJ_mol": {"ωB97M-V": -35.5, "PW6B95-D3(BJ)": -35.7, "PBE0-D3(BJ)": -35.9, "r²SCAN-D4": -35.6, "CCSD(T)": -34.0, "range": "1.9 kJ/mol, 5% of their mean size", "signs": "agree"}, "of_which_zero_point_kJ_mol": 1.4, "reaction_entropy_at_298_K_J_mol_K": 2.5, "ωB97M-V_reaction_free_energy_at_1_bar_kJ_mol": {"100 °C": -36.4, "200 °C": -36.6, "300 °C": -36.8, "400 °C": -37.0}, "paths": [{"whole_spin": "singlet", "tries": 224, "path": "The lowest found. A lower one may exist.", "stages": [{"imaginary_mode_cm-1": "96i", "enthalpy_over_the_free_reactants_at_298_K_kJ_mol": {"ωB97M-V": 177.1, "PW6B95-D3(BJ)": 168.4, "PBE0-D3(BJ)": 176.7, "r²SCAN-D4": 179.7, "range": "11.3 kJ/mol, 6% of their mean size", "signs": "agree"}, "of_which_zero_point_kJ_mol": 9.1, "entropy_at_298_K_J_mol_K": -191.1, "parting": ["Si–C 2.69 Å, order 0.19", "Si–Cl 2.37 Å, order 0.66"], "forming": ["Si–Cl 3.38 Å, order 0.13", "Si–C 1.92 Å, order 1.00"], "charge_on_the_first_reactants_atoms_e": 0.56, "structure_Å": "C 0.00 0.00 0.00; H 0.46 -0.01 -1.00; H -0.31 -1.02 0.28; H 0.76 0.35 0.70; N -1.17 0.88 0.01; C -2.23 0.42 -0.88; H -3.05 1.15 -0.93; H -1.85 0.28 -1.90; H -2.64 -0.54 -0.51; Si -1.17 2.38 0.72; C 0.04 2.64 2.09; H -0.04 1.81 2.81; H -0.16 3.58 2.61; H 1.07 2.66 1.69; C -0.53 4.57 -0.70; H -1.51 5.04 -0.67; H -0.15 4.33 0.31; H 0.21 5.34 -0.98; C -2.82 3.19 0.76; H -3.54 2.52 1.27; H -3.18 3.40 -0.26; H -2.77 4.14 1.31; Cl 1.71 2.70 -1.03; Si -0.25 3.39 -2.18; H 0.56 3.99 -3.26; H -0.56 1.96 -2.26; Cl -2.23 3.88 -3.06"}], "lowest_complexes_found": [{"what": "the reactants' complex", "enthalpy_over_the_free_reactants_at_298_K_kJ_mol": {"ωB97M-V": -23.2, "PW6B95-D3(BJ)": -23.2, "PBE0-D3(BJ)": -21.6, "r²SCAN-D4": -17.5, "range": "5.7 kJ/mol, 27% of their mean size", "signs": "agree"}, "entropy_at_298_K_J_mol_K": -193.3, "parting": ["Si–C 1.86 Å, order 1.19", "Si–Cl 2.07 Å, order 1.07"], "forming": ["Si–Cl 3.50 Å, order 0.03", "Si–C 3.62 Å, order 0.00"], "other_bonds_between_the_two": ["N–Si 2.31 Å, order 0.34"], "charge_on_the_first_reactants_atoms_e": 0.19}]}], "rates": {"°C": [100, 200, 300, 400], "log10_rate_constant_cm3_per_molecule_and_s": {"ωB97M-V": [-41.2, -35.8, -32.3, -29.8], "PW6B95-D3(BJ)": [-40.0, -34.9, -31.5, -29.1], "PBE0-D3(BJ)": [-41.2, -35.8, -32.3, -29.8], "r²SCAN-D4": [-41.6, -36.1, -32.5, -30.0], "range": [1.6, 1.2, 1.0, 0.9]}, "ωB97M-V_log10_chance_per_collision": [-31.7, -26.4, -22.9, -20.4], "ωB97M-V_limited_at_300_°C_by": "a saddle", "ωB97M-V_tunnelling_factor_at_the_highest_saddle": [1.0, 1.0, 1.0, 1.0]}, "run_times": ["search over shapes, conformers and spins, with the learned potential OrbMol-v2, 4 runs (5 to 22 atoms): 13 to 74 s each on 4 vCPUs (AMD EPYC, Intel Xeon).", "ωB97X-D3(BJ) relaxations and vibrations, and single points in four functionals, in PySCF, 2 runs (19 to 22 atoms): 660 to 908 s each on 8 vCPUs (AMD EPYC).", "ωB97X-D3(BJ) relaxations and vibrations, and single points in four functionals, in PySCF, 2 runs (5 to 8 atoms): 65 to 66 s each on 4 vCPUs (AMD EPYC).", "search for a reaction's path, with the learned potential OrbMol-v2, 2 runs (27 atoms): 1,420 to 1,748 s each on 16 vCPUs (AMD EPYC).", "ωB97X-D3(BJ) saddle search and vibrations, and single points in four functionals, in PySCF (27 atoms): 2,047 s on 16 vCPUs (AMD EPYC).", "ωB97X-D3(BJ) relaxation of a complex, its vibrations, and single points in four functionals, in PySCF (27 atoms): 2,268 s on 16 vCPUs (Intel Xeon).", "CCSD(T) in a triple-zeta basis, and MP2 in that and a quadruple-zeta one, in PySCF (22 atoms): 2,165 s on 32 vCPUs (AMD EPYC).", "CCSD(T) in a triple-zeta basis, and MP2 in that and a quadruple-zeta one, in PySCF, 2 runs (5 to 8 atoms): 63 to 145 s each on 4 vCPUs (AMD EPYC).", "CCSD(T) in a triple-zeta basis, and MP2 in that and a quadruple-zeta one, in PySCF (19 atoms): 3,277 s on 16 vCPUs (AMD EPYC)."]}